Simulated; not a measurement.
{"formula": "K2Ti(OH)6", "space_group": "R-3", "property": "band gap", "method": {"name": "HSE06, without phonons or spin–orbit coupling, but for the values that name the coupling", "program": "dft"}, "notes": ["Coordinates of k are in the reciprocal axes of the conventional cell."], "structure": {"cell": {"a": 6.386, "c": 14.092}, "sites": [["K", "6c", 0, 0, 0.3477], ["Ti", "3a", 0, 0, 0], ["O", "18f", -0.0217, 0.2423, 0.0801], ["H", "18f", -0.0034, 0.7679, 0.8529]], "relaxed_in": "r²SCAN+rVV10", "starting_structure": "a guess, made by putting other elements into a known structure and scaling its cell"}, "values": {"band_gap_eV": 5.06, "gap_type": "direct", "valence_top_at": "zone-boundary point k = (0, 0, 1.5)", "conduction_bottom_at": "zone-boundary point k = (0, 0, 1.5)", "least_direct_gap_eV": 5.06, "band_gap_with_spin_orbit_eV": 5.06}, "ground_state": {"method": "r²SCAN+rVV10", "program": "dft", "energy_above_hull_meV_per_atom": 61, "band_gap_eV": 3.61, "magnetic_order": "none"}, "notes_on_the_results": {"notes": ["The conduction bands are as low at the zone-boundary point k = (0, 0.5, 1), to within 0.01 eV.", "Spin–orbit coupling doesn't change the gap in r²SCAN on this structure, and so is taken not to change HSE06's."], "on_the_method": {"known_error": "In our tests on 35 oxides of early transition metals to which it gave over 4 eV, HSE06's gap was always wider than the measured one, mostly an edge of absorption, by 1.0 eV on average."}}, "run_times": {"this_property": ["HSE06 single point with band energies (15 atoms, 50 k-points, bands at 3 k-points): 13 s on 16 vCPUs (AMD EPYC).", "r²SCAN single point (15 atoms, 4×4×4 k-mesh): 7 s on 4 vCPUs (Intel Xeon).", "r²SCAN single point (15 atoms, 7×7×7 k-mesh): 5 s on 16 vCPUs (AMD EPYC).", "r²SCAN single point with band energies (15 atoms, 4×4×4 k-mesh, bands at 82 k-points): 6 s on 16 vCPUs (Intel Xeon).", "r²SCAN single point with band energies, 2 runs (15 atoms, 4×4×4 k-mesh): 16 s (bands at 29 k-points) and 21 s (bands at 55 k-points) on 4 vCPUs (Intel Xeon).", "r²SCAN+SOC single point with band energies (15 atoms, 4×4×4 k-mesh, with a search for the band edges over many further k-points): 8 s on 16 vCPUs (Intel Xeon).", "Together these used 11 vCPU-minutes.", "Of these, the runs added for a study of the band edges with spin–orbit coupling (methods run: r²SCAN, r²SCAN+SOC) used 8.0 vCPU-minutes.", "A calculation may also rest on runs that weren't added for it."]}}